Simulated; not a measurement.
{"reaction": "Si(CH3)3(N(CH3)2) + SiH3OH → Si(CH3)3(OSiH3) + HN(CH3)2", "site": "SiH3OH stands for a lone silanol, in its smallest model. The surface is silica.", "what": "Exchange. It breaks Si–N and H–O, and makes Si–O and H–N.", "about": "In area-selective deposition, unwanted growth often starts at a few sites or flaws of the surface that should stay bare. This is one first reaction at such a site, of a precursor, a fragment of one, an inhibitor, a co-reactant or a by-product. The second reactant is a small molecule that stands for one site of a surface, and its other groups only cap the bonds that would go on into the solid. It's free in the gas, so it lacks the solid's stiffness, crowding and neighbouring sites, and a cap that bends round and binds can set a value or a trend. Each molecule is taken as a monomer, though some dimerise, as many of Al's do. The entropies and rates are those of two free molecules, so they don't give a chance of sticking to a surface. The reaction was listed by rule, so the same pair may react faster in another way, and its molecules may never have been made. A complex may be held by a cap, and needn't be the lowest. Formulas show which atoms were joined at the start, and no multiple bonds.", "method": {"program": "PySCF 2.15.1, in Gaussian basis sets with density fitting. Elements beyond Kr have scalar-relativistic core potentials, and lighter ones no relativity.", "search": "The learned potential OrbMol-v2 searched each molecule's shapes, conformers and spins. It sought the path from random guesses with the bonds half made, and by drawing the free molecules together, and followed each saddle down on both sides. Isomers of one complex are taken to interconvert freely.", "structures": "The lowest few forms of each molecule and the lowest path's saddles were relaxed in ωB97X-D3(BJ), in def2-TZVP with def2-SVP on C and H. So were that path's intermediates, and the reactants' complex and the deepest one where the potential binds them by over 34 kJ/mol, in one whole spin. That functional also gave the harmonic vibrations (by finite differences), the dipoles, the Mayer bond orders and the Hirshfeld charges, whose free atoms are spherical, spin-restricted Hartree–Fock ones.", "energies": "Single points on those structures in def2-TZVPD, with no counterpoise correction. ωB97M-V is the main method, and each molecule has the spin that is lowest in it. Open shells are unrestricted, and so is a singlet saddle, pair's complex or molecule with a partly filled d shell, where ωB97X-D3(BJ) finds that lower. Those states were tested for stability only in that functional, from which the others start. The d⁰ molecules of Cr, Ru and Os were tested too, unless a doubt says otherwise, but are taken as open shells only where all four functionals prefer that by 8 kJ/mol or more, since exact exchange favours it. Other singlet molecules are restricted and untested. r²SCAN has no exact exchange, and usually puts barriers too low. Spin–orbit coupling is left out, but for the levels of free O, OH and halogen atoms, which are from separate first-order PBE0 runs in our DFT code.", "CCSD(T)": "On restricted Hartree–Fock orbitals with a frozen core, in def2-TZVPP, plus MP2's change on going to def2-QZVPP. It isn't extrapolated to a complete basis. Transition metals' outer s and p shells, and the d shells of Ga to Br and In to I, are correlated in these valence bases with no counterpoise correction, which overbinds their saddles and complexes (by up to 26 kJ/mol, or 39%, in a few tests in MP2).", "thermal_terms": "Ideal gases at 1 bar, of rigid rotors with unscaled harmonic vibrations, each in one conformer. The entropy of modes under about 100 cm⁻¹ is damped by Grimme's formula. All the methods share these terms.", "rates": "Transition-state theory from the free reactants over each saddle, with Eckart's tunnelling. That is in series with their meeting, as hard spheres 5 Å across, and with the products' parting, by detailed balance with such a meeting (or for a single product, with its falling apart at kT/h). They're forward rates, in the limit of high pressure, with any complex in a steady state. An error of 10 kJ/mol changes one eightfold at 300 °C. The shared entropies' error can be tenfold too, and isn't in the spread."}, "known_errors": ["Against measurements on small molecules, ωB97M-V missed three of our five marks. Its reaction enthalpies are off by 7 kJ/mol on average (8%) in 27 cases with no transition metal, which passed, and by 20 (24%) in 14 with one, which missed. Its 16 rates of abstraction are off threefold on average, which passed. Its 12 other rates are off twentyfold, and their changes between like cases by 106%, which missed. The worst are its only two of transition metals: Ti(NMe2)4 with NH3 is ten million times too slow, for no known reason, and Fe(CO)4 with H2, which changes spin, 20,000 times too fast. Its 20 activation energies are off by 7 kJ/mol (42%), which missed. In that order CCSD(T), which lacks that Ti case, is off by 6%, 16%, elevenfold, eightfold and 21%. Four more cases have no calculated rate. Nearly all the rates are of silanes and germanes, and none is of Mo, W, Ru, Rh or Ir, nor of an exchange between centres, a silylation, an addition to an oxo or a transfer of O.", "In 47 random cases with a rate, most of them small, a separate search from other random starts gave one over ten times higher in 1 (2%), by 300,000 times, and over ten times lower in 2.", "DFT refines only the potential's lowest saddle for a stage, unless that fails. ", "No site's model was checked against a measurement on a surface. So a small difference between two sites may be chance."], "molecules": {"Si(CH3)3(N(CH3)2)": {"spin": "singlet", "reacting_bonds": ["Si–N 1.74 Å, order 1.07"], "charges_e": ["Si +0.41"], "dipole_D": 0.31, "symmetry_number": 1}, "SiH3OH": {"spin": "singlet", "reacting_bonds": ["H–O 0.96 Å, order 0.94"], "dipole_D": 1.35, "symmetry_number": 1}, "Si(CH3)3(OSiH3)": {"spin": "singlet", "reacting_bonds": ["Si–O 1.66 Å, order 1.06"], "charges_e": ["Si +0.46"], "dipole_D": 1.15, "symmetry_number": 1}, "HN(CH3)2": {"spin": "singlet", "reacting_bonds": ["H–N 1.01 Å, order 0.98"], "dipole_D": 1.07, "symmetry_number": 1}}, "reaction_enthalpy_at_298_K_kJ_mol": {"ωB97M-V": -67.7, "PW6B95-D3(BJ)": -70.6, "PBE0-D3(BJ)": -66.2, "r²SCAN-D4": -70.9, "CCSD(T)": -67.5, "range": "4.7 kJ/mol, 7% of their mean size", "signs": "agree"}, "of_which_zero_point_kJ_mol": 4.5, "reaction_entropy_at_298_K_J_mol_K": 11.4, "ωB97M-V_reaction_free_energy_at_1_bar_kJ_mol": {"100 °C": -71.6, "200 °C": -72.0, "300 °C": -72.2, "400 °C": -72.3}, "paths": [{"whole_spin": "singlet", "tries": 128, "path": "The lowest found. A lower one may exist.", "stages": [{"saddle_between": "the reactants' complex and the products' complex, by descents on the potential, whose saddle is like this one", "imaginary_mode_cm-1": "152i", "enthalpy_over_the_free_reactants_at_298_K_kJ_mol": {"ωB97M-V": 40.8, "PW6B95-D3(BJ)": 42.9, "PBE0-D3(BJ)": 39.7, "r²SCAN-D4": 36.8, "range": "6.1 kJ/mol, 15% of their mean size", "signs": "agree"}, "of_which_zero_point_kJ_mol": 10.2, "entropy_at_298_K_J_mol_K": -183.1, "parting": ["Si–N 1.89 Å, order 0.76", "H–O 1.52 Å, order 0.19"], "forming": ["Si–O 2.35 Å, order 0.31", "H–N 1.07 Å, order 0.79"], "charge_on_the_first_reactants_atoms_e": 0.35, "structure_Å": "C 0.00 0.00 0.00; H 0.30 0.55 0.90; H 0.75 0.14 -0.79; H -0.07 -1.07 0.25; N -1.31 0.50 -0.44; C -1.91 -0.33 -1.50; H -2.08 -1.35 -1.12; H -2.88 0.10 -1.80; H -1.25 -0.37 -2.37; Si -1.33 2.36 -0.77; C -3.02 3.05 -1.14; H -3.06 3.52 -2.13; H -3.79 2.25 -1.09; H -3.31 3.78 -0.37; C -0.11 3.34 0.26; H 0.90 2.91 0.17; H -0.06 4.35 -0.17; H -0.39 3.41 1.31; C -0.48 2.33 -2.47; H -1.10 1.87 -3.26; H -0.30 3.37 -2.79; H 0.50 1.83 -2.47; O -2.37 1.80 1.26; H -1.94 0.61 0.42; Si -3.03 2.52 2.53; H -3.46 1.55 3.58; H -2.08 3.48 3.20; H -4.24 3.33 2.18"}], "lowest_complexes_found": [{"what": "the reactants' complex", "enthalpy_over_the_free_reactants_at_298_K_kJ_mol": {"ωB97M-V": -36.1, "PW6B95-D3(BJ)": -33.6, "PBE0-D3(BJ)": -40.4, "r²SCAN-D4": -40.2, "range": "6.8 kJ/mol, 18% of their mean size", "signs": "agree"}, "entropy_at_298_K_J_mol_K": -156.0, "parting": ["Si–N 1.76 Å, order 0.93", "H–O 0.99 Å, order 0.87"], "forming": ["Si–O 3.69 Å, order 0.00", "H–N 1.78 Å, order 0.09"], "charge_on_the_first_reactants_atoms_e": 0.14}]}], "rates": {"°C": [100, 200, 300, 400], "log10_rate_constant_cm3_per_molecule_and_s": {"ωB97M-V": [-21.8, -20.5, -19.7, -19.1], "PW6B95-D3(BJ)": [-22.1, -20.7, -19.9, -19.2], "PBE0-D3(BJ)": [-21.6, -20.4, -19.6, -19.0], "r²SCAN-D4": [-21.2, -20.1, -19.3, -18.8], "range": [0.9, 0.6, 0.6, 0.4]}, "ωB97M-V_log10_chance_per_collision": [-12.4, -11.2, -10.4, -9.8], "ωB97M-V_limited_at_300_°C_by": "a saddle", "ωB97M-V_tunnelling_factor_at_the_highest_saddle": [1.0, 1.0, 1.0, 1.0]}, "run_times": ["search over shapes, conformers and spins, with the learned potential OrbMol-v2, 4 runs (6 to 22 atoms): 14 to 74 s each on 4 vCPUs (AMD EPYC).", "ωB97X-D3(BJ) relaxations and vibrations, and single points in four functionals, in PySCF, 2 runs (18 to 22 atoms): 660 to 995 s each on 8 vCPUs (AMD EPYC).", "ωB97X-D3(BJ) relaxations and vibrations, and single points in four functionals, in PySCF, 2 runs (6 to 10 atoms): 55 to 95 s each on 4 vCPUs (AMD EPYC).", "search for a reaction's path, with the learned potential OrbMol-v2, 2 runs (28 atoms): 1,027 to 1,144 s each on 16 vCPUs (AMD EPYC).", "ωB97X-D3(BJ) saddle search and vibrations, and single points in four functionals, in PySCF (28 atoms): 1,975 s on 16 vCPUs (AMD EPYC).", "ωB97X-D3(BJ) relaxation of a complex, its vibrations, and single points in four functionals, in PySCF (28 atoms): 1,731 s on 16 vCPUs (AMD EPYC).", "CCSD(T) in a triple-zeta basis, and MP2 in that and a quadruple-zeta one, in PySCF (22 atoms): 2,165 s on 32 vCPUs (AMD EPYC).", "CCSD(T) in a triple-zeta basis, and MP2 in that and a quadruple-zeta one, in PySCF, 2 runs (6 to 10 atoms): 28 to 91 s each on 4 vCPUs (AMD EPYC).", "CCSD(T) in a triple-zeta basis, and MP2 in that and a quadruple-zeta one, in PySCF (18 atoms): 1,215 s on 16 vCPUs (AMD EPYC)."]}